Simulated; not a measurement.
{"material": "I4₁/a HfGeO₄(001) on F-43m InSb(100)", "family": "junctions of semiconductors and insulators", "design": {"substrate": "InSb", "film": "HfGeO4", "fit": 1}, "method": "One abrupt interface between two stoichiometric slabs in vacuum, at 0 K, with the film strained to the substrate. Indices are on the axes of each space group's standard setting. Each crystal was relaxed beforehand in r²SCAN+rVV10 in VASP. The learned potential PET-MAD ranked its faces and endings, and with D3 chose the arrangement, and but for magnetic metals and some other magnets set the film's thinning and inner displacements and each slab's far face, which DFT holds as they are. r²SCAN+rVV10 in our DFT code (PAW, 480 eV, dipole correction) relaxed up to 6 Å on each side of the interface, and the same atoms of each slab alone, for up to three pairs of endings. The values are those of the pair with the highest work of separation less the cost of its two cuts, which is the potential's less what the bare slabs gain in DFT. Band edges are those of the unstrained bulk crystals in HSE06, plus any spin–orbit shift from r²SCAN in VASP, lined up by the atoms' potentials in each slab's middle, and followed to the interface along any field there.", "check_against_measurements": {"summary": "The valence offsets were compared with published measurements on 103 pairs, whatever face was measured, and the conduction offsets on 40, many of them derived from measured gaps. They were 0.91 and 0.93 eV off (root mean square). Half of the valence offsets were within 0.38 eV, but 19 missed by over 1 eV, and the worst by 3.9 eV. Sorted afterwards, those with a face that is said to be made neutral by a partly filled plane, or with a warning of a field, did no better than predicting no change, and those with a gap of over 6 eV were about 1.2 eV off. The work and the dipole are unchecked. About a fifth of the library was added after this comparison: most of its magnets, ordered alloys and semimetals, every crystal of over 24 atoms, and those with Pr, Nd or a noble gas.", "properties": {"valence offset": {"bar": "missed, with a mean error in a change of 0.92 eV, against a bar of 0.35 and 1.76 for predicting no change", "least_change_taken_as_resolved": "0.95 eV"}, "conduction offset": {"bar": "missed, with a mean error in a change of 0.70 eV, against a bar of 0.35 and 1.42 for predicting no change", "least_change_taken_as_resolved": "0.95 eV"}}}, "known_limit": "Our DFT code often warns that a k-mesh, which is shifted off Γ, lacks the crystal's symmetry. For 107 bulk crystals with that warning, the HSE06 gaps were within 0.1 eV of VASP's. Its effect on the slabs is untested.", "warnings": ["Nothing tests how far the two crystals would react in time, or whether this interface could be grown. Other faces, endings or oxygen contents can give very different values."], "caution": "Some of these results are doubtful; see the notes after them.", "substrate": {"formula": "InSb", "space_group": "F-43m", "lattice_lengths_A": [6.528, 6.528, 6.528], "face": "(100)", "cells_in_the_ending": 2, "outer_planes_before_relaxing": "In, Sb₂ at 1.6 Å", "on_the_relaxed_bare_face": "each element's outermost atom lies at a depth of 0.0 Å for In and 0.1 Å for Sb", "hse06_gap_eV": 0.09, "r2scan_rvv10_gap_without_spin_orbit_coupling_eV": 0.09, "spin_orbit_coupling_included": true, "bare_ionisation_energy_eV": 4.36, "bare_electron_affinity_eV": 4.27}, "film": {"formula": "HfGeO4", "space_group": "I4_1/a", "lattice_lengths_A": [4.846, 4.846, 10.453], "face": "(001)", "cells_in_the_ending": 1, "outer_planes_before_relaxing": "O₂, HfGe at 0.9 Å, O₂ at 1.7 Å, O₂ at 2.6 Å", "on_the_relaxed_bare_face": "each element's outermost atom lies at a depth of 0.0 Å for O, 0.8 Å for Ge and 1.1 Å for Hf", "note": "The lattice lengths are the unstrained crystal's, and the bare levels the strained film's.", "hse06_gap_eV": 6.24, "r2scan_rvv10_gap_without_spin_orbit_coupling_eV": 5.04, "spin_orbit_coupling_included": true, "bare_ionisation_energy_eV": 9.02, "bare_electron_affinity_eV": 2.77}, "fit": "2 cells of HfGeO₄(001) on 2 of InSb(100), with [1-10] along [001], in 42.6 Å² and 112 atoms; the film is strained by −4.8% and −4.8% in the plane and +4.8% along its normal", "values": {"valence_offset_eV": -4.87, "conduction_offset_eV": 1.28, "work_of_separation_J_per_m2": 0.35, "shortest_distance_across_A": 2.48, "interface_dipole_eV": -0.21, "alignment": "straddling (type I), with the lower conduction edge in InSb and the higher valence edge in InSb"}, "standard_errors": {}, "definitions": {"valence_offset_eV": "The film's valence edge less the substrate's.", "conduction_offset_eV": "The film's conduction edge less the substrate's.", "work_of_separation_J_per_m2": "The energy to part the interface into two relaxed slabs, with the film still strained.", "shortest_distance_across_A": "The shortest distance between an atom of the substrate and one of the film.", "interface_dipole_eV": "How far joining raises the film's levels against the substrate's, from where a common vacuum level puts them."}, "search": ["the learned potential PET-MAD, with D3's dispersion, relaxed 32 placings of 2 pairs of endings, and has a work of separation of 0.42 J/m² for this one", "InSb(100) is made neutral by a partly filled outer plane, and ends, before relaxing and in 2 cells of its face, in In, Sb₂ at 1.6 Å", "HfGeO₄ ends, before relaxing and in one cell of its face, in O₂, HfGe at 0.9 Å, O₂ at 1.7 Å, O₂ at 2.6 Å"], "other_endings": ["in the same DFT with InSb ending in Sb, In₂ at 1.6 Å, which ranks 0.33 J/m² behind: valence offset −4.69 eV, conduction offset +1.46 eV, dipole +0.05 eV and work of separation 0.31 J/m², with a bare ionisation energy of 4.27 eV for InSb and O–In nearest across (its joined cell's furthest atom, of In, moved 3.11 Å; less sure, for next to no gap in the joined cell, states deep in a bare slab's gap, a rearranged joined cell and a rearranged bare slab)"], "bonding": "shortest distance across 2.48 Å (O–In, the film's atom first); contacts within 1.17 times their covalent radii and 0.7 Å of both atoms' shortest: none", "structure": {"cell_A": [[4.616, 4.616, 0.0], [-4.616, 4.616, 0.0], [0.0, 0.0, 56.0]], "symbols": "In Sb Sb In In Sb Sb In In Sb Sb In In Sb Sb In In Sb Sb In In Sb Sb In In Sb Sb In O O Hf Ge O O O O Hf Ge O O O O Hf Ge O O O O Hf Ge O O O O Hf Ge O O O O Hf Ge O O O O Hf Ge O O O O Hf Ge O O O O Hf Ge O O O O Hf Ge O O O O Hf Ge O O O O Hf Ge O O O O Hf Ge O O O O Hf Ge O O", "substrate_atoms": 28, "positions_from_the_learned_potential_A": [[-2.29, 6.9, 7.58], [-0.36, 2.31, 7.56], [0.4, 6.92, 7.56], [-4.61, 4.61, 9.26], [0.0, 4.61, 9.25], [2.31, 4.6, 10.91], [-2.3, 4.63, 10.91], [-2.31, 6.92, 12.53], [-2.31, 2.31, 12.53], [0.0, 2.31, 14.16], [0.0, 6.92, 14.16], [-4.62, 4.62, 15.79], [0.0, 4.62, 15.79], [2.31, 4.62, 17.42], [-2.31, 4.62, 17.42], [2.31, 2.31, 19.05], [-2.31, 2.31, 19.05], [-0.0, 2.31, 20.69], [0.0, 6.92, 20.69], [-4.62, 4.62, 22.32], [0.0, 4.62, 22.32], [2.3, 4.61, 23.92], [-2.3, 4.62, 23.92], [2.3, 2.31, 25.59], [2.31, 6.92, 25.58], [-0.01, 1.93, 27.22], [0.0, 7.33, 27.22], [0.01, 4.63, 27.69], [0.07, 6.49, 48.44], [2.66, 4.25, 48.44], [1.36, 5.37, 47.38], [-0.94, 7.68, 47.65], [0.21, 3.9, 46.62], [-2.1, 2.23, 46.62], [2.41, 4.56, 45.6], [0.32, 6.19, 45.6], [1.36, 3.07, 44.72], [3.67, 5.37, 44.73], [-1.75, 1.99, 43.82], [-0.14, 4.14, 43.82], [2.16, 4.13, 42.88], [0.57, 6.62, 42.88], [-0.94, 7.68, 41.97], [1.37, 5.38, 41.97], [2.61, 6.17, 41.07], [0.12, 4.58, 41.07], [0.12, 6.89, 40.14], [2.61, 3.87, 40.14], [3.67, 5.38, 39.24], [1.37, 3.07, 39.24], [0.56, 4.31, 38.33], [2.16, 6.44, 38.33], [-0.15, 6.44, 37.41], [2.87, 4.31, 37.41], [1.37, 5.38, 36.5], [-0.94, 7.68, 36.5], [0.29, 3.88, 35.57], [-2.17, 2.25, 35.57], [2.43, 4.57, 34.63], [0.3, 6.19, 34.64], [1.37, 3.06, 33.77], [3.68, 5.37, 33.75], [-1.75, 2.01, 32.85], [-0.12, 4.13, 32.85], [2.19, 4.2, 31.82], [0.53, 6.55, 31.86], [-0.95, 7.66, 31.08], [1.41, 5.42, 30.86], [2.57, 6.41, 30.03], [0.22, 4.42, 29.98], [0.07, 1.88, 48.44], [-1.96, 4.25, 48.44], [-3.25, 5.37, 47.38], [-0.94, 3.06, 47.65], [0.21, 8.52, 46.62], [-2.1, 6.84, 46.62], [-2.2, 4.56, 45.6], [0.32, 1.57, 45.6], [1.36, 7.68, 44.72], [-0.95, 5.37, 44.73], [-1.75, 6.61, 43.82], [-0.14, 8.75, 43.82], [-2.46, 4.13, 42.88], [0.57, 2.0, 42.88], [-0.94, 3.07, 41.97], [-3.25, 5.38, 41.97], [-2.01, 6.17, 41.07], [-4.49, 4.58, 41.07], [0.12, 2.27, 40.14], [-2.01, 3.87, 40.14], [-0.94, 5.38, 39.24], [1.37, 7.68, 39.24], [-4.05, 4.31, 38.33], [-2.46, 6.44, 38.33], [-0.15, 1.82, 37.41], [-1.74, 4.31, 37.41], [-3.25, 5.38, 36.5], [-0.94, 3.07, 36.5], [0.29, 8.5, 35.57], [-2.17, 6.87, 35.57], [-2.18, 4.56, 34.64], [0.3, 1.57, 34.64], [1.36, 7.68, 33.77], [-0.94, 5.38, 33.75], [-1.76, 6.63, 32.86], [-0.13, 8.74, 32.86], [-2.41, 4.2, 31.83], [0.55, 1.94, 31.83], [-0.93, 3.07, 31.11], [-3.26, 5.36, 30.82], [-2.05, 6.34, 30.01], [0.15, 8.99, 30.05]], "relaxed_positions_A": [[-2.29, 6.9, 7.58], [-0.36, 2.31, 7.56], [0.4, 6.92, 7.56], [-4.61, 4.61, 9.26], [0.0, 4.61, 9.25], [2.31, 4.6, 10.91], [-2.3, 4.63, 10.91], [-2.31, 6.92, 12.53], [-2.31, 2.31, 12.53], [0.0, 2.31, 14.16], [0.0, 6.92, 14.16], [-4.62, 4.62, 15.79], [0.0, 4.62, 15.79], [2.31, 4.62, 17.42], [-2.31, 4.62, 17.42], [2.31, 2.31, 19.05], [-2.31, 2.31, 19.05], [0.0, 2.31, 20.69], [0.0, 6.92, 20.69], [-4.62, 4.62, 22.32], [0.0, 4.62, 22.32], [2.3, 4.61, 23.94], [-2.3, 4.61, 23.94], [2.31, 2.3, 25.59], [2.32, 6.91, 25.58], [-0.0, 1.89, 27.29], [0.01, 7.27, 27.29], [-0.01, 4.58, 27.57], [0.08, 6.51, 48.46], [2.67, 4.27, 48.46], [1.37, 5.39, 47.4], [-0.93, 7.7, 47.67], [0.22, 3.92, 46.64], [-2.09, 2.24, 46.64], [2.42, 4.57, 45.61], [0.33, 6.21, 45.61], [1.37, 3.08, 44.73], [3.68, 5.39, 44.75], [-1.74, 2.01, 43.84], [-0.13, 4.15, 43.84], [2.17, 4.15, 42.9], [0.58, 6.63, 42.9], [-0.93, 7.7, 41.99], [1.38, 5.39, 41.99], [2.62, 6.19, 41.08], [0.13, 4.59, 41.08], [0.13, 6.9, 40.16], [2.62, 3.88, 40.16], [3.68, 5.39, 39.25], [1.38, 3.08, 39.25], [0.57, 4.32, 38.34], [2.17, 6.45, 38.34], [-0.14, 6.45, 37.42], [2.88, 4.32, 37.42], [1.38, 5.39, 36.51], [-0.93, 7.7, 36.51], [0.3, 3.9, 35.61], [-2.17, 2.27, 35.61], [2.45, 4.58, 34.67], [0.3, 6.21, 34.67], [1.37, 3.08, 33.77], [3.69, 5.39, 33.76], [-1.75, 2.03, 32.88], [-0.11, 4.14, 32.88], [2.21, 4.22, 31.86], [0.53, 6.55, 31.9], [-0.93, 7.68, 31.09], [1.39, 5.42, 30.87], [2.56, 6.41, 30.07], [0.2, 4.42, 30.03], [0.08, 1.89, 48.46], [-1.95, 4.27, 48.46], [-3.24, 5.39, 47.4], [-0.93, 3.08, 47.67], [0.22, 8.53, 46.64], [-2.09, 6.86, 46.64], [-2.19, 4.57, 45.61], [0.33, 1.59, 45.61], [1.37, 7.7, 44.73], [-0.94, 5.39, 44.75], [-1.74, 6.63, 43.84], [-0.13, 8.77, 43.84], [-2.45, 4.15, 42.9], [0.58, 2.02, 42.9], [-0.93, 3.08, 41.99], [-3.24, 5.39, 41.99], [-2.0, 6.19, 41.08], [-4.48, 4.59, 41.08], [0.13, 2.29, 40.16], [-2.0, 3.88, 40.16], [-0.93, 5.39, 39.25], [1.38, 7.7, 39.25], [-4.04, 4.32, 38.34], [-2.45, 6.45, 38.34], [-0.14, 1.84, 37.42], [-1.73, 4.32, 37.42], [-3.24, 5.39, 36.51], [-0.93, 3.08, 36.51], [0.3, 8.51, 35.61], [-2.17, 6.89, 35.61], [-2.16, 4.58, 34.67], [0.3, 1.59, 34.67], [1.38, 7.7, 33.77], [-0.93, 5.39, 33.76], [-1.75, 6.65, 32.89], [-0.12, 8.75, 32.89], [-2.4, 4.22, 31.87], [0.55, 1.95, 31.89], [-0.92, 3.07, 31.1], [-3.25, 5.39, 30.85], [-2.04, 6.36, 30.05], [0.16, 9.02, 30.1]], "largest_force_eV_per_A": 0.048}, "notes_on_the_results": {"warnings": ["InSb's bare levels, and so the dipole, are those of its partly filled plane, and may be far from a real surface's. So may the line-up, where the crystals hardly bond.", "r²SCAN inverts InSb's bands, at least with spin–orbit coupling, so its shifts are those of its p and s levels at Γ, which were told apart once beforehand. Its edges are less sure for that.", "In the slab of HfGeO₄, the elements' potentials have shifted from the bulk's by amounts that differ by 0.45 eV, and their mean places its edges.", "The joined cell has rearranged, moving an atom of In in InSb by 1.3 Å, and another search could end elsewhere.", "Alone, the slab of InSb has rearranged, moving an atom of In by 1.4 Å, much as in the joined cell. Its bare levels are that slab's, and the work is measured against it."]}, "run_times": ["structure search with the learned potential PET-MAD and D3 (112 atoms): 300 s on 16 vCPUs (Intel Xeon).", "r²SCAN+rVV10 potentials and edges of a bulk crystal in our DFT code, 2 runs (2 to 12 atoms): 5 to 6 s each on 16 vCPUs (AMD EPYC).", "HSE06 band edges of a bulk crystal in our DFT code, 2 runs (2 to 12 atoms): 6 to 11 s each on 16 vCPUs (AMD EPYC).", "r²SCAN+rVV10 relaxation of a slab in our DFT code, 5 runs (28 to 112 atoms): 57 to 3,295 s each on 16 vCPUs (Intel Xeon).", "r²SCAN+rVV10 single point of a slab in our DFT code, 5 runs (28 to 112 atoms): 27 to 255 s each on 16 vCPUs (Intel Xeon)."]}